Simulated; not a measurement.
{"formula": "RaZnH4", "space_group": "Pnma", "property": "band gap", "method": {"name": "HSE06, without phonons or spin–orbit coupling, but for the values that name the coupling", "program": "dft", "known_error": "In our tests on crystals other than halides to which it gave 4 to 6 eV, HSE06 missed 14 measured band gaps by 0.4 eV on average, nearly always too narrow, and 28 edges of absorption by as much, either way."}, "notes": ["HSE06's band edges were sought on its k-mesh, at points where the ground state's bands lie at or near their edges, and where its own levels pointed to a narrower gap. So a place that symmetry doesn't fix is usually taken from those bands, and is only rough.", "The change that spin–orbit coupling makes to the gap is from HSE06 made self-consistent with it.", "Coordinates of k are in the reciprocal axes of the conventional cell.", "The remaining notes are on the crystal's structure and ground state.", "Nearly all the compounds of Ra from which the hull is built are copies of like elements' compounds, so a missing competing phase is likelier than usual."], "values": {"band_gap_eV": 4.22, "gap_type": "indirect", "valence_top_at": "near k = (0.33, 0.15, 0)", "conduction_bottom_at": "Γ", "least_direct_gap_eV": 4.26, "least_direct_gap_at": "Γ", "band_gap_with_spin_orbit_eV": 4.21, "least_direct_gap_with_spin_orbit_eV": 4.25}, "structure": {"cell": {"a": 9.272, "b": 5.327, "c": 7.339}, "sites": [["Ra", "4c", 0.1872, 0.25, 0.1553], ["Zn", "4c", 0.0528, 0.25, 0.695], ["H", "4c", 0.1767, 0.25, 0.5375], ["H", "4c", 0.3828, 0.25, 0.8588], ["H", "8d", 0.0831, 0.0042, 0.8269]], "relaxed_in": "r²SCAN", "starting_structure": "a guess, made by putting other elements into another crystal's structure, with its cell estimated from like compounds, by learned potentials and a fit to DFT's volumes"}, "ground_state": {"method": "r²SCAN", "program": "dft", "energy_above_hull_meV_per_atom": 0, "band_gap_eV": 3.61, "band_gap_with_spin_orbit_eV": 3.6, "magnetic_order": "none"}, "notes_on_the_results": {"notes": ["At their nearest, the two edges' k-points lie 0.29 Å⁻¹ apart."]}, "run_times": {"this_property": ["HSE06 single point with band energies, 2 runs (24 atoms, 18 k-points): 33 s (bands at 8 k-points) and 33 s (bands at 1 k-point) on 16 vCPUs (Intel Xeon).", "HSE06+SOC single point with band energies (24 atoms, 18 k-points, bands at 1 k-point): 15 min on 32 vCPUs (Intel Xeon).", "Together these used 8.4 vCPU-hours."]}}